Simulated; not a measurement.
{"title": "Ordered monolayers of R–PO(OH)₂ (R = undecyl) on bare monoclinic ZrO₂(-111)", "method": "Plane-wave PAW DFT in VASP 6.6.1, at 0 K with no vibrations. rev-vdW-DF2 relaxed the structures, and r²SCAN+rVV10, optB88-vdW and BEEF-vdW are single points on those. The three vdW-DFs use VASP's recommended PAW datasets at 500 eV, and r²SCAN+rVV10 harder ones at 600 eV. The single points have real-space projectors, a dipole correction and on a metal a finer mesh of k-points than the relaxations. Smearing is Gaussian, of 0.15 eV on a metal and otherwise 0.03, and energies are extrapolated to none. At each density, rigid molecules with extended chains were packed from random starts, the learned potential PET-MAD-S with D3 relaxed and varied the best of those, and DFT relaxed the lowest few. The free molecule is the lowest of up to four conformers, with its chain extended. A second search on the potential began from the lowest arrangements of the heads and their protons that it had found with ethyl tails.", "known_errors": "This kind of calculation missed our marks against measured monolayers, each of which was compared at its measured density, or else at the one with the lowest energy per molecule. For 33 layers the change of work function was off by 0.5 to 0.6 eV (69 to 87%, by the functional), mostly too negative, which is about as poor as guessing one value. Only 8 of those were measured from a clean face, and there rev-vdW-DF2 was off by 0.4 eV (56%). The tilts of 22 were off by 23° (109%), mostly too large. The thicknesses of 13 were off by 18%, and the densities of 18 by 19%, both mostly too small. The energies are unchecked. A second, harder search of 55 random layers found a packing over 0.1 eV lower for 3 of them, by up to 0.3 eV (16%). It moved their changes of work function, which depend strongly on the packing, by about 0.14 eV (12%) on average, and by up to 1.6 eV. Finer k-points moved 16 layers' energies by at most 0.02 eV (0.3% on average). The layer is a perfect crystal with at most three molecules in its cell, on a flat face. So small a cell can space the heads unevenly, which overstates a layer's crowding. A real layer has disordered chains, domains and pinholes, and may rebuild the face, as thiolates do on Cu, Ag and Au by binding adatoms. The search started from the stated form of the head, with acidic protons free to move, so another form may be lower. No barrier to forming the layer, or to its falling apart, was calculated. The energies leave out the entropy that a gas loses on binding, and any solvent, so they don't by themselves say which density forms. ", "face": {"name": "bare monoclinic ZrO₂(-111)", "made": "The slab was cut from the bulk crystal, with 3 trilayers, of which the lowest is held. Its back is bare and relaxed. It keeps the lattice constants of r²SCAN+rVV10, and was relaxed again in each layer's own cell."}, "molecule": {"formula": "C₁₁H₂₅O₃P", "smiles": "OP(=O)(O)CCCCCCCCCCC", "R": "undecyl"}, "equation": "R–PO(OH)₂ → RPO₃H* + H*", "notation": "* marks what is on the face, and a negative energy is downhill from the clean face and the gas. The H* is on one of the face's anions. A tilt is from the face's normal, and the thickness runs from the clean face's highest atom to each molecule's highest, both other than H, and is averaged over the cell's molecules. The change of work function is that of the vacuum level over the face, against that under the slab. It leaves out band bending.", "layers": [{"molecules_per_nm²": 4.51, "area_per_molecule_Å²": 22.2, "molecules_in_the_cell": 2, "k_points": "3×3", "energy_of_the_equation_per_molecule_eV": {"rev-vdW-DF2": -3.31, "r²SCAN+rVV10": -3.62, "optB88-vdW": -3.82, "BEEF-vdW": -2.43}, "energy_per_area_in_rev-vdW-DF2_eV_per_nm²": -14.9, "change_of_work_function_eV": {"rev-vdW-DF2": -0.83, "r²SCAN+rVV10": -0.76, "optB88-vdW": -0.82, "BEEF-vdW": -0.72}, "tilt_of_each_tail_degrees": [40, 39], "thickness_Å": 13.3, "gauche_bonds_within_the_cell's_tails": 1, "each_molecule's_bonds_to_the_face_Å": ["O–Zr 2.13, O–Zr 2.28", "O–Zr 2.20"], "packings_relaxed_with_the_potential": 480, "DFT's_other_packings_above_it_eV_per_molecule": [0.0, 0.16], "doubts": ["Some of these results are doubtful; see the notes after them."], "notes_on_the_results": {"doubts": ["A proton has passed between the cell's heads, which hold 0 and 2 acidic H, so the equation gives only their average form."]}}, {"molecules_per_nm²": 2.25, "area_per_molecule_Å²": 44.3, "molecules_in_the_cell": 1, "k_points": "3×3", "energy_of_the_equation_per_molecule_eV": {"rev-vdW-DF2": -4.09, "r²SCAN+rVV10": -4.52, "optB88-vdW": -4.53, "BEEF-vdW": -3.4}, "energy_per_area_in_rev-vdW-DF2_eV_per_nm²": -9.2, "change_of_work_function_eV": {"rev-vdW-DF2": -1.08, "r²SCAN+rVV10": -1.03, "optB88-vdW": -1.07, "BEEF-vdW": -0.97}, "tilt_of_each_tail_degrees": [68], "thickness_Å": 8.0, "gauche_bonds_within_the_cell's_tails": 0, "each_molecule's_bonds_to_the_face_Å": ["O–Zr 2.14, O–Zr 2.16, O–Zr 2.25"], "packings_relaxed_with_the_potential": 236, "DFT's_other_packings_above_it_eV_per_molecule": [0.03, 0.15], "notes_on_the_results": {"doubts": ["Protons moved as it relaxed. In each cell the molecules have given 2 to the face, where by the equation they give 1. The values are of the relaxed structure."]}}], "between_the_densities": {"molecules_per_nm²_with_the_lowest_energy_per_molecule": {"rev-vdW-DF2": 2.25, "r²SCAN+rVV10": 2.25, "optB88-vdW": 2.25, "BEEF-vdW": 2.25}, "one_density_is_within_0.05_eV_of_the_lowest_in_every_method": true, "energy_of_each_added_molecule_eV": {"from 2.25 to 4.51 per nm²": {"rev-vdW-DF2": -2.5, "r²SCAN+rVV10": -2.7, "optB88-vdW": -3.1, "BEEF-vdW": -1.4}}, "note": "An added molecule's energy is a small difference between two layers, which magnifies their errors several times."}, "structure_of_one_layer": {"molecules_per_nm²": 4.51, "cell_Å": [[6.32, 3.705, 0.0], [-5.65, 3.705, 0.0], [0.0, 0.0, 48.0]], "atoms_Å": ["O -3.97 3.23 1.00 held", "O 5.03 4.15 1.45 held", "O -1.21 4.24 1.54 held", "Zr -2.44 2.35 1.90 held", "O 2.58 4.36 1.93 held", "Zr 3.83 2.60 2.15 held", "Zr 0.66 3.83 2.43 held", "O 1.80 2.03 2.14 held", "Zr 0.59 0.35 2.43 held", "O 0.23 5.85 2.95 held", "O -0.56 2.26 3.15 held", "O -3.38 3.10 3.50 held", "O 3.76 2.97 4.14", "O 1.05 3.90 4.52", "O 0.25 0.32 4.75", "Zr -0.11 5.77 5.07", "O -1.40 4.17 5.23", "Zr -0.27 2.31 5.32", "Zr -3.37 3.56 5.52", "O -2.22 1.72 5.60", "Zr 2.81 3.86 5.79", "O 1.81 1.88 6.11", "O 1.64 5.68 6.31", "O 4.54 2.93 6.65", "O -0.24 2.80 7.38", "O -3.02 3.56 7.71", "O 2.51 3.81 7.93", "Zr 1.47 1.78 8.24", "O 0.23 0.17 8.52", "Zr 2.02 5.77 8.57", "Zr 4.54 3.24 8.68", "O 0.09 5.19 8.81", "Zr -1.24 3.66 9.00", "O -2.14 1.64 9.21", "O -2.39 5.42 9.25", "O 0.48 2.70 9.89", "O -2.00 3.57 11.14", "P -3.47 3.33 11.64", "O -4.15 2.32 10.68", "O -4.32 4.61 11.75", "C -3.37 2.64 13.31", "C -3.05 3.68 14.40", "C -3.43 3.27 15.83", "C -4.93 3.36 16.14", "C -5.22 3.29 17.64", "C -6.69 3.46 18.01", "C -6.93 3.45 19.52", "C -8.40 3.62 19.92", "C -8.62 3.61 21.44", "C -10.09 3.77 21.83", "C -10.33 3.78 23.34", "H -4.99 5.86 10.71", "H -2.59 1.86 13.31", "H -4.34 2.16 13.50", "H -1.97 3.91 14.35", "H -3.58 4.61 14.17", "H -3.04 2.27 16.07", "H -2.90 3.96 16.51", "H -5.49 2.56 15.61", "H -5.33 4.31 15.74", "H -4.84 2.33 18.05", "H -4.63 4.08 18.15", "H -7.29 2.66 17.53", "H -7.07 4.41 17.59", "H -6.33 4.25 19.99", "H -6.55 2.50 19.94", "H -9.00 2.82 19.46", "H -8.78 4.57 19.50", "H -8.23 2.67 21.86", "H -8.03 4.42 21.90", "H -10.49 4.71 21.39", "H -10.68 2.96 21.37", "H -9.79 4.61 23.82", "H -9.98 2.84 23.80", "H -11.40 3.89 23.58", "O -0.99 7.18 10.86", "P -0.98 6.76 12.32", "O -0.02 7.68 13.15", "O -0.45 5.28 12.52", "C -2.61 6.88 13.04", "C -2.65 6.97 14.57", "C -4.09 7.06 15.08", "C -4.19 7.01 16.60", "C -5.63 7.14 17.09", "C -5.76 7.09 18.62", "C -7.21 7.25 19.09", "C -7.38 7.23 20.61", "C -8.84 7.39 21.04", "C -9.04 7.39 22.56", "C -10.51 7.54 22.96", "H -1.00 4.58 12.02", "H -3.16 5.99 12.68", "H -3.13 7.72 12.56", "H -2.14 6.09 15.01", "H -2.07 7.85 14.91", "H -4.55 7.99 14.70", "H -4.69 6.24 14.64", "H -3.57 7.82 17.04", "H -3.75 6.06 16.97", "H -6.06 8.09 16.71", "H -6.24 6.33 16.64", "H -5.14 7.89 19.06", "H -5.35 6.14 18.99", "H -7.83 6.45 18.65", "H -7.62 8.20 18.69", "H -6.77 8.03 21.06", "H -6.98 6.28 21.02", "H -9.24 8.33 20.62", "H -9.44 6.58 20.59", "H -8.63 6.45 22.97", "H -8.44 8.20 23.00", "H -11.12 6.71 22.56", "H -10.93 8.48 22.58", "H -10.63 7.53 24.06", "H 0.14 0.59 12.58", "H -2.08 1.46 10.18"]}, "run_times": ["rev-vdW-DF2 relaxation of a molecule in VASP, with the learned potential PET-MAD-S choosing the steps, 4 runs (40 atoms): 436 to 760 s each on 32 vCPUs (AMD EPYC).", "single points of a molecule in VASP, in rev-vdW-DF2, optB88-vdW, BEEF-vdW (40 atoms): 299 s on 32 vCPUs (Intel Xeon).", "single points of a molecule in VASP, in r²SCAN+rVV10 (40 atoms): 511 s on 32 vCPUs (AMD EPYC).", "search over packings with the learned potential PET-MAD-S and D3, 10 runs (62 to 116 atoms): 543 to 1,811 s each on 32 vCPUs (AMD EPYC, Intel Xeon).", "rev-vdW-DF2 relaxation in VASP, with the learned potential PET-MAD-S choosing the steps, 6 runs (76 to 116 atoms): 700 to 1,163 s each on 32 vCPUs (AMD EPYC, Intel Xeon).", "rev-vdW-DF2 relaxation in VASP, with the learned potential PET-MAD-S choosing the steps, 3 runs (36 atoms): 964 to 1,200 s each on 16 vCPUs (AMD EPYC).", "single points in VASP, in rev-vdW-DF2, optB88-vdW, BEEF-vdW, 2 runs (76 to 116 atoms): 665 to 1,282 s each on 32 vCPUs (AMD EPYC, Intel Xeon).", "single points in VASP, in r²SCAN+rVV10, 3 runs (36 to 116 atoms): 894 to 1,289 s each on 32 vCPUs (AMD EPYC).", "single points in VASP, in rev-vdW-DF2, with spin, 2 runs (76 to 116 atoms): 719 to 978 s each on 32 vCPUs (AMD EPYC).", "single points in VASP, in rev-vdW-DF2, optB88-vdW, BEEF-vdW (36 atoms): 792 s on 16 vCPUs (AMD EPYC).", "search over packings with the learned potential PET-MAD-S and D3, 10 runs (49 to 76 atoms): 247 to 831 s each on 16 vCPUs (AMD EPYC)."]}